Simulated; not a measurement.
{"formula": "LiSc(CN2)2", "space_group": "Pbcn", "property": "Bader charges", "method": {"name": "r²SCAN, with Bader's analysis of the density", "program": "our DFT code", "known_error": "In our tests on over 100 crystals, our DFT code's and VASP's mean charges of an element differed by 0.01 e in the median, and by about 0.3 e at most, in perchlorates, where our DFT code's match a calculation with all the electrons."}, "notes": ["A Bader charge is not an oxidation state: in a salt it's usually smaller, and in an alloy it also counts how the atoms share the space.", "Our own script averages the atoms' charges, and gives any maximum of the density on a bond between two like atoms of a non-metal or metalloid to those atoms.", "The remaining notes are on the crystal's structure and ground state.", "The gap in r²SCAN is typically 20 to 30% too narrow, by our tests."], "structure": {"cell": {"a": 9.603, "b": 6.65, "c": 5.756}, "sites": [["Li", "4c", 0, 0.1138, 0.25], ["Sc", "4c", 0, 0.6324, 0.25], ["C", "8d", 0.2511, 0.1205, 0.5843], ["N", "8d", 0.1255, 0.1315, 0.5963], ["N", "8d", 0.1208, 0.3918, 0.072]], "relaxed_in": "r²SCAN", "starting_structure": "a guess, made by putting other elements into another crystal's structure, and relaxing or resizing it with learned potentials"}, "values": {"mean_charges_e": {"Li": 0.91, "Sc": 2.08, "C": 1.8, "N": -1.65}, "mean_basin_volumes_Å3": {"Li": 3.5, "Sc": 8.8, "C": 6.2, "N": 16.8}}, "ground_state": {"method": "r²SCAN", "program": "our DFT code", "energy_above_hull_meV_per_atom": 0, "magnetic_order": "none"}, "run_times": {"this_property": ["Our DFT code, r²SCAN single point with Bader charges (32 atoms, 96 k-points): 19 s on 16 vCPUs (Intel Xeon)."]}}